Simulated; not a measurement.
{"formula": "Ba3BAsS7", "space_group": "Pnma", "property": "effective masses", "method": {"name": "r²SCAN+rVV10 without spin–orbit coupling or phonons, as the bare bands' conductivity masses, averaged over each edge's carriers at 300 K", "program": "The DFT code and BoltzTraP2 26.3.1", "known_error": "In our tests against HSE06 with spin–orbit coupling, r²SCAN's mean masses were 8% off for the electrons of 12 semiconductors and 13% off for the holes of nine, which were mostly too light."}, "notes": ["A carrier's mass is the harmonic mean over directions.", "The distance to the next band is the least at one k-point, among the states within 0.1 eV of the edge.", "Coordinates of k are in the reciprocal axes of the conventional cell.", "The remaining notes are on the crystal's structure and ground state.", "The gap in r²SCAN+rVV10 is typically 20 to 30% too narrow, by our tests."], "values": {"electron_mass_mₑ": 0.81, "electron_masses_by_direction_mₑ": {"along b": 0.38, "along c": 1.4, "along a": 2.7}, "electron_density_of_states_mass_mₑ": 1.5, "effective_density_of_conduction_states_at_300_K_per_cm3": 4.4e+19, "conduction_bottom_at": "near k = (0.25, 0, 0)", "distance_to_the_next_conduction_band_eV": 0.0, "hole_mass_mₑ": 1.4, "hole_masses_by_direction_mₑ": {"along b": 0.51, "along c": 15, "along a": 19}, "hole_density_of_states_mass_mₑ": 4.1, "effective_density_of_valence_states_at_300_K_per_cm3": 2e+20, "valence_top_at": "near k = (0.25, 0, 0)", "distance_to_the_next_valence_band_eV": 0.0}, "structure": {"cell": {"a": 8.868, "b": 6.652, "c": 21.18}, "sites": [["Ba", "4c", 0.009, 0.25, 0.103], ["Ba", "4c", 0.4085, 0.25, 0.7757], ["Ba", "4c", 0.4882, 0.25, 0.0761], ["B", "4c", 0.2629, 0.25, 0.2279], ["As", "4c", 0.2352, 0.25, 0.9425], ["S", "4c", 0.0807, 0.25, 0.8638], ["S", "4c", 0.2094, 0.25, 0.3113], ["S", "4c", 0.4734, 0.25, 0.9186], ["S", "8d", 0.2103, 0.5136, 0.0007], ["S", "8d", 0.2178, 0.5178, 0.6834]], "relaxed_in": "r²SCAN+rVV10", "starting_structure": "a guess, made by putting other elements into another crystal's structure, and relaxing or resizing it with learned potentials"}, "ground_state": {"method": "r²SCAN+rVV10", "program": "dft", "energy_above_hull_meV_per_atom": 2, "magnetic_order": "none"}, "run_times": {"this_property": ["r²SCAN+rVV10 single point with band energies, 7 runs (48 atoms, 8 k-points): from 14 s (bands at 2 k-points) to 2.6 min (bands at 320 k-points) on 16 vCPUs (AMD EPYC), summing to 9.4 min.", "BoltzTraP2, band interpolation and Boltzmann transport (48 atoms, 14 bands, 293 irreducible k-points): 7 s on 4 vCPUs (Intel Xeon).", "Together these used 2.5 vCPU-hours."]}}